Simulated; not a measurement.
{"formula": "Y4Au5Zn3", "space_group": "Pm", "property": "Bader charges", "method": {"name": "r²SCAN, with Bader's analysis of the density", "program": "our DFT code", "known_error": "In our tests on over 100 crystals, our DFT code's and VASP's mean charges of an element differed by 0.01 e in the median, and by about 0.3 e at most, in perchlorates, where our DFT code's match a calculation with all the electrons."}, "notes": ["Sites are numbered by element in the order of the structure's list, and are given only where an element's atoms differ by 0.05 e or more.", "A Bader charge is not an oxidation state: in a salt it's usually smaller, and in an alloy it also counts how the atoms share the space.", "Our own script averages the atoms' charges, and gives any maximum of the density on a bond between two like atoms of a non-metal or metalloid to those atoms.", "Electrons between the atoms, as in an electride, count as an atom's unless the density has a maximum there.", "The values leave out spin–orbit coupling."], "structure": {"cell": {"a": 6.9, "b": 4.545, "c": 7.882, "beta": 89.95}, "sites": [["Y", "1a", 0, 0, 0], ["Y", "1a", 0.5008, 0, 0.9264], ["Y", "1b", 0.0131, 0.5, 0.4184], ["Y", "1b", 0.5084, 0.5, 0.4938], ["Au", "1a", 0.2192, 0, 0.6399], ["Au", "1a", 0.2936, 0, 0.2976], ["Au", "1a", 0.7343, 0, 0.2995], ["Au", "1b", 0.2839, 0.5, 0.1006], ["Au", "1b", 0.7788, 0.5, 0.798], ["Zn", "1a", 0.8071, 0, 0.6309], ["Zn", "1b", 0.1894, 0.5, 0.785], ["Zn", "1b", 0.7037, 0.5, 0.1291]], "relaxed_in": "r²SCAN", "starting_structure": "a guess, made by putting other elements into another crystal's structure, and relaxing or resizing it with learned potentials"}, "values": {"mean_charges_e": {"Y": 1.76, "Au": -1.36, "Zn": -0.08}, "charges_of_unlike_sites_e": {"Au1": -1.43, "Au2": -1.0, "Au3": -1.51, "Au4": -1.26, "Au5": -1.59, "Zn1": -0.1, "Zn2": 0.0, "Zn3": -0.15}, "mean_basin_volumes_Å3": {"Y": 15.6, "Au": 26.9, "Zn": 16.7}}, "ground_state": {"method": "r²SCAN", "program": "our DFT code", "energy_above_hull_meV_per_atom": 15, "magnetic_order": "none"}, "run_times": {"this_property": ["Our DFT code, r²SCAN single point with Bader charges (12 atoms, 360 k-points): 34 s on 16 vCPUs (AMD EPYC)."]}}